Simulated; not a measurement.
{"property": "local vibrational modes of a defect", "host": "β-Si₃N₄", "formula": "Si3N4", "defect": "Ge on a site of Si paired with an interstitial H", "symbol": "Ge_Si–H_i", "charge": "+1", "space_group_of_the_host": "P6_3/m", "series": ["Local modes of an interstitial H paired with another defect, in β-Si₃N₄", "Local modes of Ge_Si–H_i in β-Si₃N₄, by charge", "Local modes of Ge_Si–H_i(+1) across hosts"], "method": "Every value is calculated by DFT, and not measured, in the plane-wave PAW program VASP 6.6.1, and is in the meta-GGA r²SCAN unless it's under another method's name. The cell has 84 sites, on the lattice of r²SCAN in our DFT code, with one mean-value k-point, a cutoff of 500 eV and the PAW files Ge_d, H_GW, N_GW_new and Si. Its charge has a uniform background, and its forces no correction for that. Each run began with a rough one in PBEsol, from neutral atoms, whose mismatch in charge can set off a BRMIX warning there. The form and spin that it starts from were the lowest at this charge in HSE06, in a search of many sites, shapes and spins in our DFT code, on an earlier build, in which this charge is stable for some Fermi levels. That leaves out states whose carrier spreads into the host's bands. Such a search misses a lower form in about 4% of cases. r²SCAN relaxed that start, and moved the light atom (H#1) by ±0.02 Å along three axes. The other force constants began as the perfect supercell's in r²SCAN, with guessed springs for new bonds. Those that a local mode needs were then calculated, by further moves along it, until at least 95% of it lay along calculated moves. That analysis is by our own code. To compare methods, the screened hybrid HSE06 and the GGAs PBEsol and RPBE were each set to relax the defect in that cell, and to move it there along the highest of those modes, up to three (only the highest of a degenerate set), allowing for a small change in their shape. All keep that one lattice. Each method's own would change its values. A stretch's anharmonic levels solve Schrödinger's equation on r²SCAN's curve along that mode alone. That leaves out its coupling to bends, rotation and the neighbours' own motion, which matters most for H between two atoms or in a strong hydrogen bond. There is no dispersion term, spin–orbit coupling, temperature or zero-point expansion of the lattice.", "lab_check": "For modes of H, r²SCAN passed a check against 43 measured lines, mostly stretches, in Si, Ge, III–V and II–VI compounds and oxides. Taking the anharmonic fundamental where one is given, it was 3.3% off on average and 12% at worst, and its changes between defects in one host were 15% off, with the right sign in all 61 that were over 3%. Ten of those stretches have only a harmonic value, which was 5% too high on average. With the same anharmonic shifts, HSE06 was about 4% off (mostly too high), PBEsol 6% (mostly too low) and RPBE 3%. Over both H and heavier atoms, 45 isotope shifts were 4.6% off. Most of the measured lines were read in abstracts, reviews and tables, and no mode in a gap of the host's bands was among them.", "known_error": "In 95 defects in oxides, nitrides and other crystals with wide gaps, a cell of about twice this size changed local modes by 0.5% on average and 2.6% at most, but for one that relaxed otherwise. A 2×2×2 k-mesh changed those of about 120 defects by 0.2% on average and 3% at most. Harder PAW files at 950 eV changed 115 defects' modes by 0.5% on average and 7% at most. Moving every atom changed three defects' by at most 0.2%. A mode near a band's edge can count as local in one cell and not in another, and one can be missed if it's weakly localised, above all in a gap, or if it lies mostly on a displaced neighbour. Under 1,000 cm⁻¹ HSE06's values, which come from its forces, are now and then rough. ", "definitions": "A local mode here lies outside the perfect crystal's phonon bands (over 1% above their top, or in a gap and 2.5% clear of them), and has at least 30% of its kinetic energy on the light atoms and their neighbours. The defect's other atoms may have modes of their own, which are given apart, and only where they were calculated and lie over 2% above the bands. The point group is that of the atoms within about 3 Å of the defect, to 0.05 Å. Modes that it makes degenerate are given as one, at their mean, since the cell's shape and its k-points can split them, and can lower the point group too. Wavenumbers are harmonic unless they're called anharmonic, and are for each element's commonest isotope. Whether a mode shows in infrared absorption or Raman scattering isn't calculated. A light atom's force constants and own wavenumbers are with every other atom held, along its three principal axes, and aren't lines of a spectrum. Its quartiles are those of the wavenumbers among which its kinetic energy along that axis is shared once all atoms move. Inside the host's bands these are rough, since they rest mostly on the perfect crystal's force constants, and are no sharp lines. A small v is a vacancy.", "structure_in_r²SCAN": {"shape": "One Ge lies on a 4-fold site of Si, with 4 N at 1.79 to 1.92 Å and 1 H at 2.25 Å. One H lies between the sites, with 1 N at 1.07 Å. Those two atoms are 2.25 Å apart.", "point_group": "C1", "atoms_Å": {"H#1": "0.000 0.000 0.000", "N#2": "0.027 0.013 1.073", "Ge#3": "-1.735 -0.724 1.230", "N#4": "-0.043 -0.021 -1.627", "Si#5": "0.181 1.814 1.222", "Si#6": "1.444 -1.112 1.219"}, "largest_force_left_eV/Å": 0.006}, "electrons_in_r²SCAN": {"net_spin_μB": 0, "least_gap_within_one_spin_at_the_k_point_eV": 5.22, "energies_of_other_net_spins_above_it_unrelaxed_eV": {"2 μB": 5.33}}, "top_of_the_host's_phonon_bands_in_r²SCAN": "1121 cm⁻¹, from the force constants of a perfect cell of 168 sites. Those lack the long-range field of the longest longitudinal optical waves, which may lie higher, or in a gap. Without that field a gap among the optical bands can also close, and a mode in it then isn't listed.", "local_modes": [{"r²SCAN_wavenumber_cm⁻¹": 2484, "degeneracy": 1, "lies": "122% above the host's phonon bands", "motion": "It mainly stretches N#2–H#1.", "shares_of_its_kinetic_energy": {"H#1": 0.93, "N#2": 0.07}, "moves_for_a_longest_of_1": {"H#1": "-0.02 -0.01 -1.00", "N#2": "0.00 0.00 0.07"}, "changes_of_bonds_with_those_moves": {"H#1–N#2": 1.07}, "direction_of_H#1's_move": "1° from the c axis", "isotopes_in_r²SCAN": [{"change": "D in place of H at H#1", "wavenumber_cm⁻¹": 1824, "shift_cm⁻¹": -659.5, "ratio_of_H's_to_D's": 1.362}, {"change": "¹⁵N in place of ¹⁴N at N#2", "wavenumber_cm⁻¹": 2478, "shift_cm⁻¹": -5.6}], "anharmonic_in_r²SCAN": {"fundamental_cm⁻¹": "not given, as the stretch pulls on the neighbours too hard for one coordinate to describe it, which makes its harmonic value rough too", "change_in_N#2–H#1_in_Å_and_energy_in_eV": ["-0.305 2.581", "-0.152 0.397", "0.000 0.000", "0.152 0.151", "0.305 0.361", "0.457 0.492", "0.610 0.654", "0.762 1.259"]}, "by_method_cm⁻¹": {"r²SCAN": 2484, "HSE06": 2557, "PBEsol": 2181, "RPBE": 2405}, "methods'_range_as_%_of_their_mean": 15.6}, {"r²SCAN_wavenumber_cm⁻¹": 1403, "degeneracy": 1, "lies": "25% above the host's phonon bands", "motion": "H#1 moves across its bond to N#2: a bend, or wag.", "shares_of_its_kinetic_energy": {"H#1": 0.93, "N#2": 0.04}, "moves_for_a_longest_of_1": {"H#1": "-0.46 0.89 0.00", "N#2": "0.03 -0.05 0.00"}, "direction_of_H#1's_move": "90° from the c axis", "isotopes_in_r²SCAN": [{"change": "D in place of H at H#1", "no_value": "It then mixes with other modes, or no longer counts as local."}, {"change": "¹⁵N in place of ¹⁴N at N#2", "wavenumber_cm⁻¹": 1401, "shift_cm⁻¹": -2.0}], "by_method_cm⁻¹": {"r²SCAN": 1403, "HSE06": 1401, "PBEsol": 1355, "RPBE": 1360}, "methods'_range_as_%_of_their_mean": 3.5}, {"r²SCAN_wavenumber_cm⁻¹": 1376, "degeneracy": 1, "lies": "23% above the host's phonon bands", "motion": "H#1 moves across its bond to N#2: a bend, or wag.", "shares_of_its_kinetic_energy": {"H#1": 0.94, "N#2": 0.04}, "moves_for_a_longest_of_1": {"H#1": "-0.89 -0.46 0.02", "N#2": "0.05 0.03 0.00"}, "direction_of_H#1's_move": "89° from the c axis", "isotopes_in_r²SCAN": [{"change": "D in place of H at H#1", "no_value": "It then mixes with other modes, or no longer counts as local."}, {"change": "¹⁵N in place of ¹⁴N at N#2", "wavenumber_cm⁻¹": 1375, "shift_cm⁻¹": -1.7}], "by_method_cm⁻¹": {"r²SCAN": 1376, "HSE06": 1372, "PBEsol": 1327, "RPBE": 1331}, "methods'_range_as_%_of_their_mean": 3.6}, {"r²SCAN_wavenumber_cm⁻¹": 780, "degeneracy": 1, "lies": "in the gap between the host's phonon bands, from 735 to 854 cm⁻¹", "motion": "It's mostly a motion of other atoms, with under a tenth of its kinetic energy on H#1.", "shares_of_its_kinetic_energy": {"N#2": 0.67, "Si#5": 0.09, "Si#6": 0.07, "H#1": 0.03}, "moves_for_a_longest_of_1": {"H#1": "-0.23 0.68 0.00", "N#2": "-0.32 0.95 0.01", "Si#5": "0.04 -0.26 -0.04", "Si#6": "0.12 -0.20 0.03"}, "isotopes_in_r²SCAN": [{"change": "D in place of H at H#1", "wavenumber_cm⁻¹": 766, "shift_cm⁻¹": -14.4, "ratio_of_H's_to_D's": 1.019}, {"change": "¹⁵N in place of ¹⁴N at N#2", "wavenumber_cm⁻¹": 763, "shift_cm⁻¹": -17.5}]}], "light_atoms_in_r²SCAN": [{"atom": "H#1", "neighbours_Å": {"N#2": 1.073}, "nearest_N_O_or_F_that_it_faces": "N#4, at 1.63 Å from it and 2.70 Å from N#2, with an angle of 180° at the H", "principal_axes": [{"axis": "0.01 0.01 1.00", "force_constant_eV/Å²": 21.2, "own_wavenumber_cm⁻¹": 2393, "quartiles_cm⁻¹": [2480, 2480, 2480]}, {"axis": "-0.45 0.89 0.00", "force_constant_eV/Å²": 6.95, "own_wavenumber_cm⁻¹": 1369, "quartiles_cm⁻¹": [1400, 1400, 1400]}, {"axis": "0.89 0.45 -0.01", "force_constant_eV/Å²": 6.73, "own_wavenumber_cm⁻¹": 1347, "quartiles_cm⁻¹": [1380, 1380, 1380]}], "harmonic_zero_point_energy_saved_by_D_meV": 91}], "bonds_by_method_Å": {"H#1–N#2": {"r²SCAN": 1.073, "HSE06": 1.069, "PBEsol": 1.106, "RPBE": 1.082}, "H#1···N#4": {"r²SCAN": 1.628, "HSE06": 1.627, "PBEsol": 1.575, "RPBE": 1.617}}, "host_crystal": {"primitive_cell_Å": ["0.0000 0.0000 -2.9061", "3.8027 -6.5865 0.0000", "-7.6055 0.0000 0.0000"], "supercell_matrices": {"84 sites": [[2, 1, 0], [2, -1, -1], [-2, 0, -1]]}}, "run_times": ["r²SCAN relaxation, force constants and local modes, in VASP, in the small cell (85 atoms): 1,983 s on 16 vCPUs (AMD EPYC).", "HSE06 relaxation and displacements, in VASP, in the small cell (85 atoms): 1,653 s on 16 vCPUs (AMD EPYC).", "PBEsol relaxation and displacements, in VASP, in the small cell (85 atoms): 220 s on 16 vCPUs (AMD EPYC).", "RPBE relaxation and displacements, in VASP, in the small cell (85 atoms): 202 s on 16 vCPUs (AMD EPYC).", "r²SCAN single point at another spin, in VASP, in the small cell (85 atoms): 177 s on 16 vCPUs (Intel Xeon)."]}